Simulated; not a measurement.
{"formula": "Y6CoTe5", "space_group": "C2/m", "property": "Bader charges", "method": {"name": "r²SCAN+rVV10, with Bader's analysis of the density", "program": "our DFT code", "known_error": "In our tests on over 100 crystals, our DFT code's and VASP's mean charges of an element differed by 0.01 e in the median, and by about 0.3 e at most, in perchlorates, where our DFT code's match a calculation with all the electrons."}, "notes": ["A Bader charge is not an oxidation state: in a salt it's usually smaller, and in an alloy it also counts how the atoms share the space.", "Our own script averages the atoms' charges, and gives any maximum of the density on a bond between two like atoms of a non-metal or metalloid to those atoms.", "The values leave out spin–orbit coupling.", "The remaining notes are on the crystal's structure and ground state.", "r²SCAN+rVV10 can give a metal moments that are too large, or that the real one lacks, and can choose the wrong order."], "caution": "Some of these results are doubtful; see the notes after them.", "structure": {"cell": {"a": 7.528, "b": 13.003, "c": 7.464, "beta": 109.84}, "sites": [["Y", "4i", 0.213, 0, 0.7702], ["Y", "8j", 0.2129, 0.1438, 0.2158], ["Co", "2a", 0, 0, 0], ["Te", "2d", 0, 0.5, 0.5], ["Te", "4g", 0, 0.3359, 0], ["Te", "4h", 0, 0.1807, 0.5]], "relaxed_in": "r²SCAN+rVV10", "starting_structure": "a guess, made by putting other elements into another crystal's structure, and relaxing or resizing it with learned potentials"}, "values": {"mean_charges_e": null}, "ground_state": {"method": "r²SCAN+rVV10", "program": "our DFT code", "energy_above_hull_meV_per_atom": 0, "magnetic_order": "antiferromagnetic"}, "notes_on_the_results": {"notes": ["A run for this analysis departs from the ground state's: a moment differs by 1.26 μB. So one of the two isn't converged, or they are in different states. For that reason its figures, which follow, don't count as the crystal's values.", "Bader charges, in e, as each element's mean: Y +1.63, Co −2.73 and Te −1.41.", "The atoms' regions have mean volumes, in Å³, of: Y 17.3, Co 32.8 and Te 41.4."]}, "run_times": {"this_property": ["Our DFT code, r²SCAN+rVV10 single point with Bader charges (24 atoms, 144 k-points, spin-polarised): 9.1 min on 32 vCPUs (AMD EPYC)."]}}